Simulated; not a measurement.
{"formula": "Sr2Sb2O5", "space_group": "Pnma", "property": "elastic stiffness", "method": {"name": "r²SCAN, from the stresses under strains of about 1% with the atoms relaxed, at 0 K", "program": "dft", "known_error": "In our tests of r²SCAN on semiconductors and insulators without moments, the bulk modulus was typically 6% from the measured one (167 crystals), and the shear modulus 4%, mostly too high (57)."}, "notes": ["The constants are the independent ones, in Voigt's notation, with x along a and y in the plane of a and b.", "The first three moduli are a polycrystal's, as Hill's means of Reuss's and Voigt's bounds, and they give the sound speeds and the Debye temperature. The hydrostatic bulk modulus is a single crystal's, in the limit of zero pressure. The minimum conductivity is Cahill's estimate of what vibrations alone would carry in the same solid fully disordered, at high temperature, and isn't the crystal's.", "An elastically stable crystal can still have unstable vibrations.", "The values leave out spin–orbit coupling.", "The remaining notes are on the crystal's structure and ground state.", "The gap in r²SCAN is typically 20 to 30% too narrow, by our tests."], "values": {"bulk_modulus_GPa": 48.8, "shear_modulus_GPa": 27.6, "young_modulus_GPa": 69.7, "poisson_ratio": 0.26, "elastically_stable": true, "elastic_constants_GPa": {"C11": 61.4, "C12": 29.8, "C13": 16.4, "C22": 141, "C23": 43.5, "C33": 97.3, "C44": 32.2, "C55": 15.6, "C66": 28.7}, "density_g_per_cm3": 5.02, "hydrostatic_bulk_modulus_GPa": 44.4, "bulk_modulus_bounds_GPa": [44.4, 53.3], "shear_modulus_bounds_GPa": [25.9, 29.3], "universal_anisotropy_index": 0.86, "bulk_over_shear_modulus": 1.77, "young_moduli_along_x_y_z_GPa": [54.5, 113, 83.0], "linear_compressibilities_along_x_y_z_per_TPa": [13.4, 2.07, 7.1], "longitudinal_sound_speed_km_per_s": 4.13, "transverse_sound_speed_km_per_s": 2.34, "mean_sound_speed_km_per_s": 2.61, "debye_temperature_K": 294, "minimum_lattice_thermal_conductivity_W_per_m_K": 0.71}, "structure": {"cell": {"a": 14.174, "b": 6.091, "c": 7.637}, "sites": [["Sr", "4c", 0.0616, 0.25, 0.1245], ["Sr", "4c", 0.0702, 0.25, 0.6261], ["Sb", "4c", 0.3154, 0.25, 0.3777], ["Sb", "4c", 0.3207, 0.25, 0.8765], ["O", "4c", 0.2724, 0.25, 0.6286], ["O", "8d", 0.0864, 0.5181, 0.3693], ["O", "8d", 0.0915, 0.5183, 0.8806]], "relaxed_in": "r²SCAN", "starting_structure": "a guess, made by putting other elements into another crystal's structure, and relaxing or resizing it with learned potentials"}, "ground_state": {"method": "r²SCAN", "program": "dft", "energy_above_hull_meV_per_atom": 0, "magnetic_order": "none"}, "run_times": {"this_property": ["r²SCAN relaxation in a fixed cell for the elastic constants, 7 runs (36 atoms, 36 k-points): from 15 s (3 steps) to 54 s (5 steps) on 16 vCPUs, summing to 3.4 min."]}}